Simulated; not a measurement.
{"formula": "Sr6TiIr2O12", "space_group": "C2/m", "property": "magnetic ground state among collinear orders", "method": {"name": "r²SCAN", "program": "The DFT code, and the DFT code for spin–orbit coupling, in r²SCAN's locally collinear form", "known_error": "On oxides and halides that come out as metals without a U in our tests, it told rightly whether a magnet has a net moment or is an antiferromagnet in 25 of 44, and gave moments to 32 of 38 that have no magnetic order. Its competing phases and elements may have used one too. Put on one zero, their energies agreed within 0.13 meV per atom in nine of ten, but about one magnetic run in fifty ended in another state."}, "notes": ["The moments are spins alone, and a site's is that within a sphere whose radius is about 0.4 of its atom's shortest bond. That holds only a third to three quarters of a 4d or 5d ion's spin.", "A label such as O1 counts that element's sites, in the structure's order.", "The values with spin–orbit coupling rest on a further run, with no atom moved and the spins started along c. All the others leave it out.", "Without a U, r²SCAN can turn an insulating oxide or halide with moments into a metal.", "The magnetic orders were compared without spin–orbit coupling, which is strong on Ir, and can change which is lowest.", "r²SCAN can give a metal moments that are too large, or that the real one lacks, and can choose the wrong order."], "caution": "Some of these results are doubtful; see the notes after them.", "structure": {"cell": {"a": 16.535, "b": 5.509, "c": 6.907, "beta": 113.51}, "sites": [["Sr", "4i", 0.1177, 0, 0.7069], ["Sr", "4i", 0.2154, 0, 0.2917], ["Sr", "4i", 0.4514, 0, 0.7074], ["Ti", "2a", 0, 0, 0], ["Ir", "4i", 0.3341, 0, 0.9997], ["O", "4e", 0.25, 0.25, 0], ["O", "4i", 0.0527, 0, 0.3171], ["O", "4i", 0.2806, 0, 0.6743], ["O", "4i", 0.3891, 0, 0.3246], ["O", "8j", 0.0822, 0.248, 0.0003]], "relaxed_in": "r²SCAN", "starting_structure": "a guess, made by putting other elements into another crystal's structure, and relaxing or resizing it with learned potentials"}, "values": {"magnetic_order": "ferromagnetic", "kind_of_order_is_decided_in_this_method": true, "net_moment_μB_per_formula_unit": 2.0, "magnetisation_T": 0.081, "site_moments_μB": {"Ir": 0.44, "O1": [0.26, 0.07], "O5": [0.08, 0.03]}, "spin_polarisation_at_fermi_level_percent": -100, "whole_band_gap_of_the_insulating_spin_eV": 1.44, "with_spin_orbit": {"sizes_of_spin_moments_μB": {"Ir": 0.28, "O": {"from": 0.01, "to": 0.17}}, "net_spin_moment_μB_per_formula_unit": 1.24}, "without_it_on_the_same_k_points": {"sizes_of_spin_moments_μB": {"Ir": 0.45, "O": {"from": 0.01, "to": 0.26}}, "net_spin_moment_μB_per_formula_unit": 2.0}, "list_of_orders_from_another_structure_or_filling": [{"order": "parallel spins", "energy_meV_per_magnetic_atom": 0}, {"order": "spins opposed in none of the Ir–Ir pairs at 3.92 Å, none at 5.48 Å and all at 6.90 Å", "energy_meV_per_magnetic_atom": 2.1}, {"order": "spins opposed in none of the Ir–Ir pairs at 3.92 Å, all at 5.48 Å and 1/5 at 6.90 Å", "energy_meV_per_magnetic_atom": 7.2}, {"order": "spins opposed in 1/4 of the Ir–Ir pairs at 3.92 Å, half at 5.48 Å and 1/5 at 6.90 Å", "energy_meV_per_magnetic_atom": 21}]}, "ground_state": {"method": "r²SCAN", "program": "The DFT code, and the DFT code for spin–orbit coupling, in r²SCAN's locally collinear form", "energy_above_hull_meV_per_atom": 0}, "notes_on_the_results": {"notes": ["By their coarse meshes of k-points, the list's energies can be several meV off.", "The runs in the list of orders had another structure, spin state or filling of the orbitals than the ground state, so their energies don't measure the coupling of its spins.", "The polarisation is averaged over about 0.1 eV, and is negative since it favours the minority spin.", "The pairs that O bridges at over 140° are Ir–O–Ir at 3.92 Å (180°).", "This is the lowest state found from 15 collinear starts. The list's distances and energies, per Ir, are from rougher runs with fewer k-points, on the structure to which parallel spins first relaxed. With the two compared states relaxed and with the full k-points, the best other state lies 4.2 meV per Ir higher. The list leaves out further states, from +31 up.", "Parallel spins gain 25 meV per Ir by a distortion that changes the crystal's symmetry, to which an opposed order led, and the comparison allows for that.", "A distortion to a lower symmetry strains the crystal by up to 0.8% and shifts atoms by up to 0.03 Å, which is averaged out in the structure that is given. Before that averaging, Ir has 6 O at 1.92 to 2.06 Å.", "The ground state's Fermi level lies about 0.5 eV below a gap of about 0.7 eV, with 2 holes between them for every 21 atoms. It is a half-metal, with its gap in the majority spin.", "The run with the coupling was started afresh, and also from larger moments. The starts ended within 0.1 meV per atom of each other, and the first is given. The spins' common axis was held where it started, and another may be lower in energy.", "With spin–orbit coupling, Ir's spin density can point many ways within each atom, and r²SCAN has no unique form for that. The run with it takes the locally collinear form, which follows the spin's direction at each point. The gap and Ir's spin can depend strongly on that choice, and on the code. The projected form, which is the DFT code's default and takes only the spin along one axis, tends to give narrower gaps, and the multicollinear form wider ones. None is known to be the most accurate.", "The integral of the spin density's size, whatever its direction, is 1.38 μB per formula unit with the coupling and 2.16 without it."]}}